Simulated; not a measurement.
{"material": "Im-3m K(100) on Aem2 Bi₂TeO₅(100)", "family": "metals on semiconductors and insulators", "design": {"substrate": "Bi2TeO5", "film": "K", "fit": 1}, "method": "One abrupt interface between two stoichiometric slabs in vacuum, at 0 K, with the film strained to the substrate. Indices are on the axes of each space group's standard setting. Each crystal was relaxed beforehand in r²SCAN+rVV10 in VASP. The learned potential PET-MAD ranked its faces and endings, and with D3 chose the arrangement, and but for magnetic metals and some other magnets set the film's thinning and inner displacements and each slab's far face, which DFT holds as they are. r²SCAN+rVV10 in our DFT code (PAW, 480 eV, dipole correction) relaxed up to 6 Å on each side of the interface, and the same atoms of each slab alone, for up to three pairs of endings. The values are those of the pair with the highest work of separation less the cost of its two cuts, which is the potential's less what the bare slabs gain in DFT. Band edges are those of the unstrained bulk crystals in HSE06, plus any spin–orbit shift from r²SCAN in VASP, lined up by the atoms' potentials in each slab's middle, and followed to the interface along any field there.", "check_against_measurements": {"summary": "The barriers were compared with published measurements on 249 pairs, whatever face was measured and with a pair's two barriers related by its measured gap, and were 0.45 eV off for electrons and 0.53 for holes (root mean square), with the largest misses on wide gaps. Their differences between two substrates under one metal beat predicting none, though for electrons only narrowly without the gaps of over 5 eV, but those between two metals on one substrate didn't: they were 0.44 eV off against 0.38, though 70% of those measured at 0.2 eV or more had the right sign. The works were compared with those of 62 pairs, mostly from liquid drops on ceramics or glass and then raised by 28% (the median by which the solid metals' calculated surface energies exceed their liquids' measured surface tensions), and were 0.76 J/m² too high on average, most of all on nitrides, SiC and diamond, and their differences were worse than predicting none (1.04 against 0.54 J/m²). The dipole is unchecked. Where two metals' barriers were calculated to differ by 0.65 eV or more, the measured difference was typically a third of that, so a ranking of metals is the calculation's, and may not hold in real contacts. The 25 electron barriers that were calculated at 0.6 eV or less, with 1.5 eV or more for holes, were 0.5 eV too low on average. About a fifth of the library was added after this comparison: most of its magnets, ordered alloys and semimetals, every crystal of over 24 atoms, and those with Pr, Nd or a noble gas. Eleven electron barriers with those metals, seven of them Cr's, were then 0.77 eV off, or 0.43 without Cr on BN, which was 2.2 eV too low. Three more were stopped unfinished.", "properties": {"electron barrier": {"bar": "missed, with an error in a change of substrate of 0.63 eV, against a bar of 0.40 and 1.31 for predicting no change", "least_change_taken_as_resolved": "0.65 eV"}, "hole barrier": {"bar": "missed, with an error in a change of substrate of 0.80 eV, against a bar of 0.40 and 1.71 for predicting no change", "least_change_taken_as_resolved": "0.8 eV"}}, "failed": {"a barrier's change between two metals on one substrate": "an error of 0.44 eV, against a bar of 0.40 and 0.38 for predicting no change", "work of separation": "an error in a change of 1.04 J/m², against a bar of 0.45 and 0.54 for predicting no change"}}, "known_limit": "Against measurements of liquid metals on crystals with a gap, this method's works of separation did worse than predicting no change. They are those of ideal, clean faces, and can be many times the measured ones, above all on diamond, SiC and nitrides. Our DFT code often warns that a k-mesh, which is shifted off Γ, lacks the crystal's symmetry. For 107 bulk crystals with that warning, the HSE06 gaps were within 0.1 eV of VASP's. Its effect on the slabs is untested.", "warnings": ["Only those faces of Bi₂TeO₅ that have small cells were tried, so it may have one of lower energy.", "Nothing tests how far the two crystals would react in time, or whether this interface could be grown. Other faces, endings or oxygen contents can give very different values."], "caution": "Some of these results are doubtful; see the notes after them.", "substrate": {"formula": "Bi2TeO5", "space_group": "Aem2", "lattice_lengths_A": [11.521, 16.439, 5.494], "face": "(100)", "cells_in_the_ending": 1, "outer_planes_before_relaxing": "O₂, BiTe₂ at 0.7 Å, O₂ at 1.6 Å, O₂ at 2.3 Å", "on_the_relaxed_bare_face": "each element's outermost atom lies at a depth of 0.0 Å for O, 0.6 Å for Bi and 0.7 Å for Te", "hse06_gap_eV": 3.09, "r2scan_rvv10_gap_without_spin_orbit_coupling_eV": 2.47, "spin_orbit_coupling_included": true, "bare_ionisation_energy_eV": 6.16, "bare_electron_affinity_eV": 3.07}, "film": {"formula": "K", "space_group": "Im-3m", "lattice_lengths_A": [5.304, 5.304, 5.304], "face": "(100)", "cells_in_the_ending": 1, "outer_planes_before_relaxing": "K, K at 2.7 Å", "note": "The lattice lengths are the unstrained crystal's, and the bare levels the strained film's.", "bare_work_function_eV": 2.22}, "fit": "3 cells of K(100) on 2 of Bi₂TeO₅(100), with [001] along [001], in 90.3 Å² and 143 atoms; the film is strained by +3.6% and +3.3% in the plane and −4.6% along its normal", "values": {"electron_barrier_eV": -0.21, "hole_barrier_eV": 3.29, "work_of_separation_J_per_m2": 0.34, "shortest_distance_across_A": 2.63, "interface_dipole_eV": -0.65}, "standard_errors": {"electron_barrier_eV": 0.21, "hole_barrier_eV": 0.21, "interface_dipole_eV": 0.21}, "definitions": {"electron_barrier_eV": "The substrate's conduction edge less the Fermi level.", "hole_barrier_eV": "The Fermi level less the substrate's valence edge.", "work_of_separation_J_per_m2": "The energy to part the interface into two relaxed slabs, with the film still strained.", "shortest_distance_across_A": "The shortest distance between an atom of the substrate and one of the film.", "interface_dipole_eV": "How far joining raises the film's levels against the substrate's, from where a common vacuum level puts them.", "standard_errors": "Rough allowances for tied endings, a field in a slab, charge in r²SCAN's bands or a semimetal's gap on the k-mesh. They aren't statistical, and leave out the method's own error."}, "search": ["the learned potential PET-MAD, with D3's dispersion, relaxed 32 placings, and has a work of separation of 0.62 J/m² for this one", "Bi₂TeO₅ ends, before relaxing and in one cell of its face, in O₂, BiTe₂ at 0.7 Å, O₂ at 1.6 Å, O₂ at 2.3 Å"], "other_endings": [], "bonding": "shortest distance across 2.63 Å (K–O, the film's atom first); contacts within 1.17 times their covalent radii and 0.7 Å of both atoms' shortest: K–O 4.4 per nm² at 2.63–2.69 Å", "structure": {"cell_A": [[5.494, 0.0, 0.0], [0.0, 16.439, 0.0], [0.0, 0.0, 48.0]], "symbols": "O O Bi Te Te O O O O O Bi Bi Bi O O O O O O Bi Bi Bi O O O O O Te Te Bi O O O O Bi Te Te O O O O O Bi Bi Bi O O O O O O Bi Bi Bi O O O O O Te Te Bi O O O O Bi Te Te O O O O O Bi Bi Bi O O O O O O Bi Bi Bi O O O O O Te Te Bi O O O O Bi Te Te O O O O O Bi Bi Bi O O O O O O Bi Bi Bi O O O O O Te Te Bi O O K K K K K K K K K K K K K K K", "substrate_atoms": 128, "positions_from_the_learned_potential_A": [[1.61, 5.81, 7.25], [1.6, 2.39, 7.25], [0.24, 4.11, 7.83], [2.98, 6.9, 7.94], [2.97, 1.32, 7.95], [4.08, 5.64, 8.79], [4.06, 2.6, 8.79], [2.12, 7.55, 9.47], [2.12, 0.67, 9.48], [0.9, 4.1, 9.77], [2.83, 4.11, 10.81], [0.23, 6.83, 10.94], [0.23, 1.39, 10.93], [1.77, 5.58, 11.99], [1.77, 2.64, 11.99], [4.1, 0.0, 12.2], [1.35, 0.0, 12.2], [4.52, 2.64, 12.41], [4.52, 5.58, 12.41], [2.98, 1.4, 13.46], [2.98, 6.82, 13.46], [0.08, 4.11, 13.58], [3.63, 4.11, 14.6], [4.87, 0.73, 14.93], [4.87, 7.49, 14.93], [1.32, 2.61, 15.61], [1.32, 5.61, 15.61], [0.28, 1.31, 16.45], [0.28, 6.91, 16.45], [2.9, 4.11, 16.53], [4.43, 2.39, 17.2], [4.43, 5.83, 17.2], [1.68, 5.83, 18.71], [1.68, 2.39, 18.71], [0.16, 4.11, 19.38], [3.03, 6.91, 19.46], [3.03, 1.31, 19.46], [4.07, 5.61, 20.31], [4.07, 2.61, 20.31], [2.13, 7.49, 20.99], [2.13, 0.73, 20.99], [0.89, 4.11, 21.31], [2.83, 4.11, 22.33], [0.23, 6.82, 22.45], [0.23, 1.4, 22.45], [1.77, 5.58, 23.51], [1.77, 2.64, 23.51], [4.1, 0.0, 23.72], [1.35, 0.0, 23.72], [4.52, 2.64, 23.98], [4.52, 5.58, 23.98], [2.95, 1.39, 24.94], [2.95, 6.83, 24.95], [0.09, 4.11, 25.1], [3.67, 4.11, 26.22], [4.84, 0.68, 26.55], [4.83, 7.53, 26.54], [1.33, 2.6, 27.24], [1.33, 5.63, 27.24], [0.24, 1.3, 28.05], [0.24, 6.93, 28.05], [2.96, 4.11, 28.11], [4.38, 2.37, 28.85], [4.38, 5.85, 28.85], [4.36, 14.03, 7.25], [4.35, 10.61, 7.25], [2.99, 12.33, 7.83], [0.23, 15.12, 7.94], [0.23, 9.54, 7.95], [1.33, 13.85, 8.79], [1.32, 10.82, 8.79], [4.87, 15.77, 9.47], [4.87, 8.89, 9.48], [3.64, 12.32, 9.77], [0.09, 12.33, 10.81], [2.98, 15.05, 10.94], [2.98, 9.61, 10.93], [4.52, 13.8, 11.99], [4.52, 10.86, 11.99], [1.35, 8.22, 12.2], [4.1, 8.22, 12.2], [1.77, 10.86, 12.41], [1.77, 13.8, 12.41], [0.23, 9.62, 13.46], [0.23, 15.04, 13.46], [2.83, 12.33, 13.58], [0.89, 12.33, 14.6], [2.13, 8.95, 14.93], [2.13, 15.7, 14.93], [4.07, 10.83, 15.61], [4.07, 13.83, 15.61], [3.03, 9.53, 16.45], [3.03, 15.13, 16.45], [0.16, 12.33, 16.53], [1.68, 10.61, 17.2], [1.68, 14.05, 17.2], [4.43, 14.05, 18.71], [4.43, 10.61, 18.71], [2.9, 12.33, 19.38], [0.28, 15.13, 19.46], [0.28, 9.53, 19.46], [1.32, 13.83, 20.31], [1.32, 10.83, 20.31], [4.87, 15.7, 20.99], [4.87, 8.95, 20.99], [3.63, 12.33, 21.31], [0.08, 12.33, 22.33], [2.98, 15.04, 22.45], [2.98, 9.62, 22.45], [4.52, 13.8, 23.51], [4.52, 10.86, 23.51], [1.35, 8.22, 23.72], [4.1, 8.22, 23.72], [1.78, 10.86, 23.97], [1.78, 13.79, 23.96], [0.21, 9.62, 24.95], [0.21, 15.04, 24.96], [2.85, 12.33, 25.09], [0.92, 12.33, 26.19], [2.07, 8.95, 26.57], [2.07, 15.69, 26.56], [4.18, 10.77, 27.2], [4.2, 13.91, 27.21], [3.03, 9.54, 28.05], [3.03, 15.12, 28.04], [0.25, 12.33, 28.09], [1.8, 10.74, 28.87], [1.81, 13.91, 28.86], [2.99, 6.87, 40.75], [0.24, 4.12, 38.22], [2.99, 6.87, 35.7], [0.22, 4.12, 32.97], [3.07, 7.03, 30.81], [2.99, 1.39, 40.75], [0.24, 15.08, 38.22], [2.99, 1.39, 35.7], [0.25, 15.01, 33.25], [3.07, 1.2, 30.82], [2.99, 12.34, 40.75], [0.24, 9.6, 38.22], [2.99, 12.35, 35.7], [0.24, 9.66, 33.25], [2.83, 12.33, 30.74]], "relaxed_positions_A": [[1.61, 5.81, 7.25], [1.6, 2.39, 7.25], [0.24, 4.11, 7.83], [2.98, 6.9, 7.94], [2.97, 1.32, 7.95], [4.08, 5.64, 8.79], [4.06, 2.6, 8.79], [2.12, 7.55, 9.47], [2.12, 0.67, 9.48], [0.9, 4.1, 9.77], [2.83, 4.11, 10.81], [0.23, 6.83, 10.94], [0.23, 1.39, 10.93], [1.77, 5.58, 11.99], [1.77, 2.64, 11.99], [4.1, 0.0, 12.2], [1.35, 0.0, 12.2], [4.52, 2.64, 12.41], [4.52, 5.58, 12.41], [2.98, 1.4, 13.46], [2.98, 6.82, 13.46], [0.08, 4.11, 13.58], [3.63, 4.11, 14.6], [4.87, 0.73, 14.93], [4.87, 7.49, 14.93], [1.32, 2.61, 15.61], [1.32, 5.61, 15.61], [0.28, 1.31, 16.45], [0.28, 6.91, 16.45], [2.9, 4.11, 16.53], [4.43, 2.39, 17.2], [4.43, 5.83, 17.2], [1.68, 5.83, 18.71], [1.68, 2.39, 18.71], [0.16, 4.11, 19.38], [3.03, 6.91, 19.46], [3.03, 1.31, 19.46], [4.07, 5.61, 20.31], [4.07, 2.61, 20.31], [2.13, 7.49, 20.99], [2.13, 0.73, 20.99], [0.89, 4.11, 21.31], [2.83, 4.11, 22.33], [0.23, 6.82, 22.45], [0.23, 1.4, 22.45], [1.77, 5.58, 23.51], [1.77, 2.64, 23.51], [4.1, 0.0, 23.72], [1.35, 0.0, 23.72], [4.52, 2.64, 23.95], [4.52, 5.58, 23.95], [2.97, 1.39, 24.96], [2.97, 6.83, 24.96], [0.08, 4.11, 25.11], [3.64, 4.11, 26.16], [4.88, 0.71, 26.43], [4.89, 7.51, 26.42], [1.28, 2.63, 27.21], [1.28, 5.59, 27.21], [0.23, 1.28, 27.99], [0.23, 6.94, 27.99], [2.93, 4.11, 28.07], [4.3, 2.29, 28.71], [4.3, 5.94, 28.71], [4.36, 14.03, 7.25], [4.35, 10.61, 7.25], [2.99, 12.33, 7.83], [0.23, 15.12, 7.94], [0.23, 9.54, 7.95], [1.33, 13.85, 8.79], [1.32, 10.82, 8.79], [4.87, 15.77, 9.47], [4.87, 8.89, 9.48], [3.64, 12.32, 9.77], [0.09, 12.33, 10.81], [2.98, 15.05, 10.94], [2.98, 9.61, 10.93], [4.52, 13.8, 11.99], [4.52, 10.86, 11.99], [1.35, 8.22, 12.2], [4.1, 8.22, 12.2], [1.77, 10.86, 12.41], [1.77, 13.8, 12.41], [0.23, 9.62, 13.46], [0.23, 15.04, 13.46], [2.83, 12.33, 13.58], [0.89, 12.33, 14.6], [2.13, 8.95, 14.93], [2.13, 15.7, 14.93], [4.07, 10.83, 15.61], [4.07, 13.83, 15.61], [3.03, 9.53, 16.45], [3.03, 15.13, 16.45], [0.16, 12.33, 16.53], [1.68, 10.61, 17.2], [1.68, 14.05, 17.2], [4.43, 14.05, 18.71], [4.43, 10.61, 18.71], [2.9, 12.33, 19.38], [0.28, 15.13, 19.46], [0.28, 9.53, 19.46], [1.32, 13.83, 20.31], [1.32, 10.83, 20.31], [4.87, 15.7, 20.99], [4.87, 8.95, 20.99], [3.63, 12.33, 21.31], [0.08, 12.33, 22.33], [2.98, 15.04, 22.45], [2.98, 9.62, 22.45], [4.52, 13.8, 23.51], [4.52, 10.86, 23.51], [1.35, 8.22, 23.72], [4.1, 8.22, 23.72], [1.79, 10.87, 23.94], [1.78, 13.79, 23.94], [0.23, 9.62, 24.97], [0.23, 15.04, 24.97], [2.84, 12.33, 25.09], [0.91, 12.33, 26.14], [2.1, 9.0, 26.48], [2.11, 15.64, 26.46], [4.2, 10.75, 27.17], [4.21, 13.91, 27.18], [3.03, 9.53, 28.0], [3.03, 15.13, 28.0], [0.24, 12.33, 28.06], [1.82, 10.75, 28.76], [1.82, 13.91, 28.75], [3.01, 6.86, 40.82], [0.27, 4.11, 38.29], [3.01, 6.86, 35.76], [0.32, 4.12, 33.19], [3.2, 6.87, 30.91], [3.01, 1.38, 40.82], [0.27, 15.07, 38.29], [3.01, 1.38, 35.76], [0.26, 15.02, 33.29], [3.2, 1.36, 30.91], [3.01, 12.34, 40.82], [0.27, 9.59, 38.29], [3.01, 12.34, 35.76], [0.25, 9.65, 33.3], [2.71, 12.33, 30.75]], "largest_force_eV_per_A": 0.036}, "notes_on_the_results": {"warnings": ["The Fermi level has reached r²SCAN's own conduction band, whose carriers hold it back, so the barriers are less sure. The edges are read just behind the relaxed atoms.", "A negative barrier's size isn't reliable, since the edges were corrected after the charge had settled, and the k-mesh misses the band's extremum. It means that there is little or no barrier, and that the other is about the gap."]}, "run_times": ["structure search with the learned potential PET-MAD and D3 (143 atoms): 436 s on 16 vCPUs (AMD EPYC).", "r²SCAN+rVV10 potentials and edges of a bulk crystal in our DFT code (32 atoms): 11 s on 16 vCPUs (AMD EPYC).", "HSE06 band edges of a bulk crystal in our DFT code (32 atoms): 25 s on 60 vCPUs (AMD EPYC).", "r²SCAN+rVV10 relaxation of a slab in our DFT code, 2 runs (128 to 143 atoms): 196 to 592 s each on 16 vCPUs (AMD EPYC).", "r²SCAN+rVV10 single point of a slab in our DFT code, 2 runs (128 to 143 atoms): 100 to 337 s each on 16 vCPUs (AMD EPYC, Intel Xeon).", "r²SCAN+rVV10 relaxation of a slab in our DFT code (15 atoms): 31 s on 16 vCPUs (AMD EPYC).", "r²SCAN+rVV10 single point of a slab in our DFT code (15 atoms): 56 s on 16 vCPUs (Intel Xeon)."]}